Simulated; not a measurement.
{"formula": "Pd3PtSi4", "space_group": "Pm", "property": "plasma frequency and Fermi velocity", "method": {"name": "r²SCAN", "program": "The DFT code and BoltzTraP2 26.3.1", "known_error": "In our tests on 28 metals, its plasma frequencies missed the measured ones by 13% in the median and were mostly too high, most of all in the magnets Fe and FeSn, at 1.7 and 2.6 times the measured."}, "notes": ["BoltzTraP2 interpolated the bands from 1220 irreducible k-points. The sums over the Fermi surface are at 300 K, without spin–orbit coupling. The plasma frequency is Drude's, unscreened. All electrons are taken to have one mean free path λ, which isn't calculated. Correlations that make electrons heavier are left out."], "values": {"plasma_frequency_eV": 5.16, "rms_fermi_velocity_1e5_m_per_s": 7.88, "resistivity_times_mean_free_path_1e-16_ohm_m2": 15.0, "lowest_plasma_frequency_eV": 4.65, "highest_plasma_frequency_eV": 5.71, "resistivity_times_mean_free_path_along_best_axis_1e-16_ohm_m2": 11.9, "resistivity_times_mean_free_path_along_worst_axis_1e-16_ohm_m2": 18.5}, "structure": {"cell": {"a": 5.577, "b": 3.506, "c": 6.076, "beta": 90.03}, "sites": [["Pd", "1a", 0, 0, 0], ["Pd", "1a", 0.4991, 0, 0.8883], ["Pd", "1b", 0.0018, 0.5, 0.3818], ["Pt", "1b", 0.5015, 0.5, 0.5015], ["Si", "1a", 0.3253, 0, 0.2703], ["Si", "1a", 0.8201, 0, 0.6168], ["Si", "1b", 0.1769, 0.5, 0.7669], ["Si", "1b", 0.6782, 0.5, 0.1178]], "relaxed_in": "r²SCAN", "starting_structure": "a guess, made by putting other elements into another crystal's structure, and relaxing or resizing it with learned potentials"}, "ground_state": {"method": "r²SCAN", "program": "dft", "energy_above_hull_meV_per_atom": 2, "magnetic_order": "none"}, "notes_on_the_results": {"notes": ["The plasma frequency is 5.71 eV along a, 5.05 along b and 4.65 along c, with a root mean square of 5.16. On their own k-mesh, these sums have 0.24 states per eV and atom at the Fermi level.", "The resistivity times λ is 11.9 × 10⁻¹⁶ Ω m² along a, 16.1 along b and 18.5 along c, with a harmonic mean of 15.0."]}, "run_times": {"this_property": ["r²SCAN single point with band energies, 5 runs (8 atoms, 400 k-points): from 13 s (bands at 171 k-points) to 27 s (bands at 1,220 k-points) on 16 vCPUs (AMD EPYC), summing to 92 s.", "BoltzTraP2, band interpolation and Boltzmann transport, 3 runs (8 atoms, 4 bands): from 8 s (171 irreducible k-points) to 11 s (1,220 irreducible k-points) on 4 vCPUs (AMD EPYC), summing to 27 s.", "Together these used 26 vCPU-minutes."]}}